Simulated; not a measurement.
{"formula": "SiBr2F10", "space_group": "P2_1/c", "property": "Bader charges", "method": {"name": "r²SCAN+rVV10, with Bader's analysis of the density", "program": "our DFT code", "known_error": "In our tests on over 100 crystals, our DFT code's and VASP's mean charges of an element differed by 0.01 e in the median, and by about 0.3 e at most, in perchlorates, where our DFT code's match a calculation with all the electrons."}, "notes": ["Sites are numbered by element in the order of the structure's list, and are given only where an element's atoms differ by 0.05 e or more.", "A Bader charge is not an oxidation state: in a salt it's usually smaller, and in an alloy it also counts how the atoms share the space.", "Our own script averages the atoms' charges, and gives any maximum of the density on a bond between two like atoms of a non-metal or metalloid to those atoms.", "The remaining notes are on the crystal's structure and ground state.", "In a crystal of molecules, the gap in r²SCAN+rVV10 was typically 35 to 45% narrower than by G₀W₀ in our tests."], "values": {"mean_charges_e": {"Si": 3.41, "Br": 1.64, "F": -0.67}, "charges_of_unlike_sites_e": {"F1": -0.47, "F2": -0.78, "F3": -0.76, "F4": -0.85, "F5": -0.48}, "mean_basin_volumes_Å3": {"Si": 2.3, "Br": 18.1, "F": 13.9}}, "structure": {"cell": {"a": 4.937, "b": 12.602, "c": 6.264, "beta": 114.22}, "sites": [["Si", "2a", 0, 0, 0], ["Br", "4e", 0.3321, 0.1343, 0.6738], ["F", "4e", 0.0227, 0.1798, 0.4329], ["F", "4e", -0.0042, 0.0357, 0.7321], ["F", "4e", 0.2564, 0.5978, 0.5266], ["F", "4e", 0.2701, 0.0841, 0.1343], ["F", "4e", 0.4331, 0.714, 0.9036]], "relaxed_in": "r²SCAN+rVV10", "starting_structure": "a guess, made by putting other elements into another crystal's structure, and relaxing or resizing it with learned potentials"}, "ground_state": {"method": "r²SCAN+rVV10", "program": "our DFT code", "energy_above_hull_meV_per_atom": 2, "magnetic_order": "none"}, "run_times": {"this_property": ["Our DFT code, r²SCAN+rVV10 single point with Bader charges (26 atoms, 126 k-points): 31 s on 16 vCPUs (Intel Xeon)."]}}